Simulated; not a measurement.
{"formula": "Sc4AsTe4", "space_group": "C2/m", "property": "orbital make-up of the electronic states", "method": {"name": "r²SCAN+rVV10, with Löwdin's projections of the states", "program": "our DFT code", "known_error": "In our tests on 61 crystals, our DFT code and VASP agreed within 0.05 eV on a centre and 1 point on a share nine times in ten, but another choice of orbitals often changes a share by 10 to 60% of itself, and typically moves a centre by 0.1 eV, or by 0.3 for an early metal's d and 0.7 for a metal's p."}, "notes": ["Our DFT code projects the states on free atoms' orbitals, made orthogonal by Löwdin's method, and our own script averages over energy, so counts and shares are approximate.", "A shell's centre is the mean energy of the middle 80% of its filled states, over all its element's atoms, and its marks are the means around their 10% and 90% points. Its count includes its share of the bonds, so a formally empty shell has one too.", "Energies are from the Fermi level, and states are counted down to −17 eV. A shell may have gaps between its marks, so its centre is a mean and needn't be a level. Weight in a distant band can pull a mark far out, and the centre too.", "Densities of states are of both spins, and are converged to about 5%, except beside narrow peaks and in dips. Those at the Fermi level are averaged over about 0.1 eV, so beside a steep edge they take in its tail.", "The rest of the states lies in shells that aren't named, such as most elements' outer s, or in no orbital, as between the atoms. Most metals' empty p shells aren't projected on, so their neighbours' counts and shares take in part of that weight.", "The d shell of Sc is wide enough to take in part of the neighbours' states, so its weight in the filled states and at the Fermi level can be too high.", "These states are calculated without spin–orbit coupling, which would split Te 5p."], "values": {"filled_shells": {"Sc 3d": {"electrons_per_atom": 1.8, "centre_eV": -3.02, "lower_mark_eV": null, "upper_mark_eV": -0.8}, "As 4s": {"electrons_per_atom": 1.6, "centre_eV": -11.43, "lower_mark_eV": -11.9, "upper_mark_eV": -10.8}, "As 4p": {"electrons_per_atom": 4.1, "centre_eV": -3.4, "lower_mark_eV": -5.0, "upper_mark_eV": -2.3}, "Te 5s": {"electrons_per_atom": 1.8, "centre_eV": -11.76, "lower_mark_eV": -12.4, "upper_mark_eV": -10.3}, "Te 5p": {"electrons_per_atom": 4.6, "centre_eV": -3.36, "lower_mark_eV": -5.0, "upper_mark_eV": -1.9}}, "states_at_the_fermi_level_per_eV_per_atom": 0.3, "mean_states_per_eV_per_atom_in_ranges_from_the_fermi_level": {"−1.5 to 0 eV": 0.14, "−0.3 to 0 eV": 0.23, "0 to 0.3 eV": 0.41, "0 to 1.5 eV": 0.86}, "shares_at_the_fermi_level_percent": {"Sc 3d": 85, "Te 5p": 8, "As 4p": 1, "the rest": 5}, "states_at_the_fermi_level_per_eV_per_atom_of_its_element": {"Sc 3d": 0.58, "As 4s": 0.002, "As 4p": 0.031, "Te 5s": 0.001, "Te 5p": 0.057}}, "structure": {"cell": {"a": 13.505, "b": 4.038, "c": 9.969, "beta": 120.14}, "sites": [["Sc", "4i", 0.1919, 0, 0.2908], ["Sc", "4i", 0.4101, 0, 0.0918], ["As", "2a", 0, 0, 0], ["Te", "4i", 0.1945, 0, 0.7977], ["Te", "4i", 0.4009, 0, 0.5962]], "relaxed_in": "r²SCAN+rVV10", "starting_structure": "a guess, made by putting other elements into another crystal's structure, and relaxing or resizing it with learned potentials"}, "ground_state": {"method": "r²SCAN+rVV10", "program": "our DFT code", "energy_above_hull_meV_per_atom": 11, "magnetic_order": "none"}, "notes_on_the_results": {"notes": ["Part of Sc 3d lies far down, among the s bands, which pull its lower mark down to −7.6 eV, so that isn't given as a value.", "Within 1.5 eV of the Fermi level the density of states, per eV and atom and averaged over about 0.1 eV, is highest (2.05) at the upper end of that range. Within 1.5 eV of the Fermi level it is lowest (0.035) at −0.75 eV."]}, "run_times": {"this_property": ["Our DFT code, r²SCAN+rVV10 single point with density of states (9 atoms, 10×10×10 k-mesh, 18×18×18 k-mesh for the density of states): 2.3 min on 16 vCPUs (AMD EPYC)."]}}